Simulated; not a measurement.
{"formula": "La4Hf3O12", "space_group": "P-1", "property": "elastic stiffness", "method": {"name": "r²SCAN, from the stresses under strains of about 1% with the atoms relaxed, at 0 K", "program": "dft", "known_error": "In our tests of r²SCAN on semiconductors and insulators without moments, the bulk modulus was typically 6% from the measured one (167 crystals), and the shear modulus 4%, mostly too high (57)."}, "notes": ["The constants are the independent ones, in Voigt's notation, with x along a and y in the plane of a and b.", "The first three moduli are a polycrystal's, as Hill's means of Reuss's and Voigt's bounds, and they give the sound speeds and the Debye temperature. The hydrostatic bulk modulus is a single crystal's, in the limit of zero pressure. The minimum conductivity is Cahill's estimate of what vibrations alone would carry in the same solid fully disordered, at high temperature, and isn't the crystal's.", "An elastically stable crystal can still have unstable vibrations.", "The values leave out spin–orbit coupling.", "The remaining notes are on the crystal's structure and ground state.", "The gap in r²SCAN is typically 20 to 30% too narrow, by our tests."], "values": {"bulk_modulus_GPa": 156, "shear_modulus_GPa": 63.0, "young_modulus_GPa": 167, "poisson_ratio": 0.32, "elastically_stable": true, "elastic_constants_GPa": {"C11": 259, "C12": 124, "C13": 115, "C22": 224, "C23": 114, "C33": 229, "C44": 69.8, "C55": 59.9, "C66": 71.5, "C14": -5.1, "C15": 6.4, "C16": -11.3, "C24": 1.4, "C25": 0.3, "C26": -9.2, "C34": 6.6, "C35": 17.4, "C36": -8.3, "C45": 1.0, "C46": 5.7, "C56": 8.8}, "density_g_per_cm3": 7.66, "hydrostatic_bulk_modulus_GPa": 154, "bulk_modulus_bounds_GPa": [154, 158], "shear_modulus_bounds_GPa": [61.9, 64.2], "universal_anisotropy_index": 0.21, "bulk_over_shear_modulus": 2.47, "young_moduli_along_x_y_z_GPa": [174, 144, 152], "linear_compressibilities_along_x_y_z_per_TPa": [1.75, 2.28, 2.48], "longitudinal_sound_speed_km_per_s": 5.59, "transverse_sound_speed_km_per_s": 2.87, "mean_sound_speed_km_per_s": 3.21, "debye_temperature_K": 391, "minimum_lattice_thermal_conductivity_W_per_m_K": 1.1}, "structure": {"cell": {"a": 6.576, "b": 6.736, "c": 13.08, "alpha": 98.79, "beta": 98.36, "gamma": 99.41}, "sites": [["La", "2i", 0.1232, 0.1275, 0.3977], ["La", "2i", 0.1896, 0.3893, 0.6824], ["La", "2i", 0.2161, 0.3931, 0.1798], ["La", "2i", 0.3493, 0.7058, 0.9565], ["Hf", "2i", 0.1059, 0.1371, 0.9021], ["Hf", "2i", 0.3533, 0.6646, 0.451], ["Hf", "2i", 0.4827, 0.9887, 0.7458], ["O", "2i", 0.0501, 0.8431, 0.9581], ["O", "2i", 0.0533, 0.399, 0.8465], ["O", "2i", 0.1026, 0.8133, 0.4628], ["O", "2i", 0.1142, 0.4459, 0.3472], ["O", "2i", 0.1755, 0.0528, 0.7288], ["O", "2i", 0.2041, 0.0186, 0.2017], ["O", "2i", 0.3092, 0.3778, 0.0161], ["O", "2i", 0.3366, 0.4185, 0.5303], ["O", "2i", 0.4109, 0.0664, 0.9002], ["O", "2i", 0.4228, 0.6905, 0.7806], ["O", "2i", 0.4408, 0.7239, 0.3068], ["O", "2i", 0.4962, 0.8611, 0.5935]], "relaxed_in": "r²SCAN", "starting_structure": "a guess, made by putting other elements into another crystal's structure, and relaxing or resizing it with learned potentials"}, "ground_state": {"method": "r²SCAN", "program": "dft", "energy_above_hull_meV_per_atom": 87, "magnetic_order": "none"}, "run_times": {"this_property": ["r²SCAN relaxation in a fixed cell for the elastic constants, 13 runs (38 atoms, 40 k-points): from 12 s (1 step) to 2.3 min (6 steps) on 16 vCPUs, summing to 22 min."]}}